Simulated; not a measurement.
{"series": "Pairs of Ta on a site of Hf with a defect between the sites in polar Hf0.5Zr0.5O2 with its cations ordered, at the charge -1", "what_changes": "the partner", "about": "These values are gathered from the members' own records, and the series may have further members that aren't given here. A pair of members is compared in the methods that have both. The methods disagree on it if two put it in opposite orders, each by more than any stated margin, and it's otherwise too close to tell if one is within that margin. Signs are counted likewise. A percentage is null where the mean size is within the margin. Agreement between methods doesn't show that they're right.", "quantities": [{"quantity": "the relaxation volume with the Fermi level tied to the valence band's edge, in Å³", "methods_and_checks": ["Plane-wave PAW DFT, from supercells' stresses, with each method on its own lattice. Against measurements, and as a share of their mean size, HSE06 missed the volumes of 12 dopants in Si, Ge, GaAs and diamond by 20% on average, the pressure shifts of 16 levels in Si, Ge, GaAs and InP by 19%, and the traceless dipoles of 6 defects in Si and diamond by 26%, with every clear sign right. Most of those levels' shifts are largely the band's own. No other host was checked, and so no oxide or nitride."], "members": [{"member": "an interstitial H", "HSE06": 1.8, "DD-r²SCAN": 1.9, "r²SCAN": 2.2}, {"member": "an interstitial O", "HSE06": 2.0, "DD-r²SCAN": 1.9, "r²SCAN": 2.2}], "agreement": {"margin": 0.7, "all methods": {"on_each_member's_sign": {"agree": 2, "disagree": 0}, "on_each_pair's_order": {"agree": 0, "disagree": 0, "too_close_to_tell": 1}}, "DD-r²SCAN against HSE06": {"on_each_member's_sign": {"agree": 2, "disagree": 0}, "on_each_pair's_order": {"agree": 0, "disagree": 0, "too_close_to_tell": 1}, "mean_difference": 0.0, "mean_absolute_difference_as_percent_of_the_mean_size": 5.3, "mean_absolute_difference_in_changes_between_members_as_percent_of_their_mean_size": null}, "r²SCAN against HSE06": {"on_each_member's_sign": {"agree": 2, "disagree": 0}, "on_each_pair's_order": {"agree": 0, "disagree": 0, "too_close_to_tell": 1}, "mean_difference": 0.3, "mean_absolute_difference_as_percent_of_the_mean_size": 15.8, "mean_absolute_difference_in_changes_between_members_as_percent_of_their_mean_size": null}}}]}